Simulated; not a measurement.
{"material": "Immm RbO(001) on Pbca PdSe₂(001)", "family": "junctions of semiconductors and insulators", "design": {"substrate": "PdSe2", "film": "RbO", "fit": 1}, "method": "One abrupt interface between two stoichiometric slabs in vacuum, at 0 K, with the film strained to the substrate. Indices are on the axes of each space group's standard setting. Each crystal was relaxed beforehand in r²SCAN+rVV10 in VASP. The learned potential PET-MAD ranked its faces and endings, and with D3 chose the arrangement, and but for magnetic metals and some other magnets set the film's thinning and inner displacements and each slab's far face, which DFT holds as they are. r²SCAN+rVV10 in our DFT code (PAW, 480 eV, dipole correction) relaxed up to 6 Å on each side of the interface, and the same atoms of each slab alone, for up to three pairs of endings. The values are those of the pair with the highest work of separation less the cost of its two cuts, which is the potential's less what the bare slabs gain in DFT. Band edges are those of the unstrained bulk crystals in HSE06, plus any spin–orbit shift, lined up by the atoms' potentials in each slab's middle, and followed to the interface along any field there. The spin–orbit shifts of PdSe₂ are HSE06's own, on that build. They're how far the whole zone's edges move, against the mean potential, when the coupling is turned on. The spin–orbit shifts of RbO are from r²SCAN in VASP.", "check_against_measurements": {"summary": "The valence offsets were compared with published measurements on 103 pairs, whatever face was measured, and the conduction offsets on 40, many of them derived from measured gaps. They were 0.91 and 0.93 eV off (root mean square). Half of the valence offsets were within 0.38 eV, but 19 missed by over 1 eV, and the worst by 3.9 eV. Sorted afterwards, those with a face that is said to be made neutral by a partly filled plane, or with a warning of a field, did no better than predicting no change, and those with a gap of over 6 eV were about 1.2 eV off. The work and the dipole are unchecked. About a fifth of the library was added after this comparison: most of its magnets, ordered alloys and semimetals, every crystal of over 24 atoms, and those with Pr, Nd or a noble gas.", "properties": {"valence offset": {"bar": "missed, with a mean error in a change of 0.92 eV, against a bar of 0.35 and 1.76 for predicting no change", "least_change_taken_as_resolved": "0.95 eV"}, "conduction offset": {"bar": "missed, with a mean error in a change of 0.70 eV, against a bar of 0.35 and 1.42 for predicting no change", "least_change_taken_as_resolved": "0.95 eV"}}}, "known_limit": "Our DFT code often warns that a k-mesh, which is shifted off Γ, lacks the crystal's symmetry. For 107 bulk crystals with that warning, the HSE06 gaps were within 0.1 eV of VASP's. Its effect on the slabs is untested.", "warnings": ["Nothing tests how far the two crystals would react in time, or whether this interface could be grown. Other faces, endings or oxygen contents can give very different values."], "caution": "Some of these results are doubtful; see the notes after them.", "substrate": {"formula": "PdSe2", "space_group": "Pbca", "lattice_lengths_A": [5.777, 5.901, 7.745], "face": "(001)", "cells_in_the_ending": 1, "outer_planes_before_relaxing": "Se₂, Pd₂ at 0.7 Å, Se₂ at 1.4 Å", "on_the_relaxed_bare_face": "each element's outermost atom lies at a depth of 0.0 Å for Se and 0.8 Å for Pd", "hse06_gap_eV": 0.6, "r2scan_rvv10_gap_without_spin_orbit_coupling_eV": 0.07, "spin_orbit_coupling_included": true, "bare_ionisation_energy_eV": 5.09, "bare_electron_affinity_eV": 4.49}, "film": {"formula": "RbO", "space_group": "Immm", "lattice_lengths_A": [4.14, 5.951, 7.025], "face": "(001)", "cells_in_the_ending": 1, "outer_planes_before_relaxing": "Rb, O₂ at 1.7 Å (the cut goes through a plane of Rb₂, and leaves it partly filled, with Rb)", "on_the_relaxed_bare_face": "each element's outermost atom lies at a depth of 0.0 Å for Rb and 1.6 Å for O", "note": "The lattice lengths are the unstrained crystal's, and the bare levels the strained film's.", "hse06_gap_eV": 3.49, "r2scan_rvv10_gap_without_spin_orbit_coupling_eV": 2.21, "spin_orbit_coupling_included": true, "bare_ionisation_energy_eV": 2.19, "bare_electron_affinity_eV": -1.29}, "fit": "3 cells of RbO(001) on 2 of PdSe₂(001), with [010] along [100], in 68.2 Å² and 144 atoms; the film is strained by −2.9% and −5.0% in the plane and +2.8% along its normal", "values": {"valence_offset_eV": -0.47, "conduction_offset_eV": 2.42, "work_of_separation_J_per_m2": 0.53, "shortest_distance_across_A": 3.46, "interface_dipole_eV": -3.36, "alignment": "straddling (type I), with the lower conduction edge in PdSe₂ and the higher valence edge in PdSe₂"}, "standard_errors": {}, "definitions": {"valence_offset_eV": "The film's valence edge less the substrate's.", "conduction_offset_eV": "The film's conduction edge less the substrate's.", "work_of_separation_J_per_m2": "The energy to part the interface into two relaxed slabs, with the film still strained.", "shortest_distance_across_A": "The shortest distance between an atom of the substrate and one of the film.", "interface_dipole_eV": "How far joining raises the film's levels against the substrate's, from where a common vacuum level puts them."}, "search": ["the learned potential PET-MAD, with D3's dispersion, relaxed 32 placings, and has a work of separation of 0.76 J/m² for this one", "PdSe₂ ends, before relaxing and in one cell of its face, in Se₂, Pd₂ at 0.7 Å, Se₂ at 1.4 Å", "RbO ends, before relaxing and in one cell of its face, in Rb, O₂ at 1.7 Å (the cut goes through a plane of Rb₂, and leaves it partly filled, with Rb)"], "other_endings": [], "bonding": "shortest distance across 3.46 Å (Rb–Se, the film's atom first); contacts within 1.17 times their covalent radii and 0.7 Å of both atoms' shortest: Rb–Se 8.8 per nm² at 3.46–3.98 Å, Rb–Pd 5.9 per nm² at 3.54–3.87 Å", "structure": {"cell_A": [[5.777, 0.0, 0.0], [0.0, 11.802, 0.0], [0.0, 0.0, 57.6]], "symbols": "Se Se Pd Pd Se Se Se Se Pd Pd Se Se Se Se Pd Pd Se Se Se Se Pd Pd Se Se Se Se Pd Pd Se Se Se Se Pd Pd Se Se Se Se Pd Pd Se Se Se Se Pd Pd Se Se Se Se Pd Pd Se Se Se Se Pd Pd Se Se Se Se Pd Pd Se Se Se Se Pd Pd Se Se Rb O O Rb Rb O O Rb Rb O O Rb Rb O O Rb Rb O O Rb Rb O O Rb Rb O O Rb Rb O O Rb Rb O O Rb Rb O O Rb Rb O O Rb Rb O O Rb Rb O O Rb Rb O O Rb Rb O O Rb Rb O O Rb Rb O O Rb Rb O O Rb", "substrate_atoms": 72, "positions_from_the_learned_potential_A": [[5.14, 5.23, 6.6], [3.53, 2.28, 6.6], [2.92, 0.04, 7.39], [5.75, 2.99, 7.39], [0.64, 0.72, 8.05], [2.25, 3.67, 8.05], [3.53, 0.69, 10.41], [5.13, 3.64, 10.41], [0.0, 0.0, 11.12], [2.89, 2.95, 11.12], [2.24, 5.2, 11.84], [0.65, 2.25, 11.84], [5.13, 5.2, 14.27], [3.53, 2.25, 14.27], [2.89, 0.0, 14.99], [0.0, 2.95, 14.99], [0.65, 0.7, 15.71], [2.24, 3.65, 15.71], [3.53, 0.7, 18.14], [5.13, 3.65, 18.14], [0.0, 0.0, 18.86], [2.89, 2.95, 18.86], [2.24, 5.2, 19.58], [0.65, 2.25, 19.58], [5.13, 5.2, 22.01], [3.53, 2.25, 22.01], [2.89, 0.0, 22.74], [0.0, 2.95, 22.74], [0.65, 0.69, 23.45], [2.24, 3.64, 23.44], [3.55, 0.75, 25.9], [5.13, 3.69, 25.87], [0.02, 0.06, 26.59], [2.88, 3.01, 26.56], [2.22, 5.25, 27.28], [0.67, 2.32, 27.32], [5.14, 11.13, 6.6], [3.53, 8.18, 6.6], [2.92, 5.94, 7.39], [5.75, 8.89, 7.39], [0.64, 6.62, 8.05], [2.25, 9.57, 8.05], [3.53, 6.59, 10.41], [5.13, 9.54, 10.41], [0.0, 5.9, 11.12], [2.89, 8.85, 11.12], [2.24, 11.1, 11.84], [0.65, 8.15, 11.84], [5.13, 11.1, 14.27], [3.53, 8.15, 14.27], [2.89, 5.9, 14.99], [0.0, 8.85, 14.99], [0.65, 6.6, 15.71], [2.24, 9.55, 15.71], [3.53, 6.6, 18.14], [5.13, 9.55, 18.14], [0.0, 5.9, 18.86], [2.89, 8.85, 18.86], [2.24, 11.1, 19.58], [0.65, 8.15, 19.58], [5.13, 11.1, 22.01], [3.53, 8.15, 22.01], [2.89, 5.9, 22.74], [0.0, 8.85, 22.74], [0.65, 6.6, 23.44], [2.24, 9.55, 23.45], [3.54, 6.66, 25.86], [5.14, 9.61, 25.91], [0.01, 5.96, 26.51], [2.88, 8.91, 26.55], [2.23, 11.15, 27.33], [0.67, 8.18, 27.3], [1.4, 11.26, 51.0], [0.66, 9.29, 49.35], [2.17, 9.29, 49.37], [1.42, 11.26, 47.57], [4.3, 9.29, 47.68], [3.56, 11.26, 45.82], [5.06, 11.26, 45.82], [4.31, 9.3, 44.05], [1.42, 11.27, 44.01], [0.68, 9.28, 42.22], [2.18, 9.33, 42.23], [1.43, 11.27, 40.44], [4.31, 9.3, 40.4], [3.57, 11.24, 38.61], [5.07, 11.29, 38.61], [4.31, 9.3, 36.82], [1.42, 11.27, 36.79], [0.68, 9.29, 35.05], [2.16, 9.3, 35.04], [1.37, 11.27, 33.12], [4.31, 9.31, 33.28], [3.62, 7.31, 31.52], [5.08, 7.37, 31.56], [4.21, 9.32, 29.77], [1.4, 3.39, 51.0], [0.66, 1.42, 49.35], [2.17, 1.42, 49.37], [1.42, 3.39, 47.57], [4.3, 1.43, 47.68], [3.56, 3.39, 45.82], [5.06, 3.4, 45.82], [4.31, 1.43, 44.05], [1.42, 3.4, 44.01], [0.68, 1.41, 42.22], [2.18, 1.46, 42.23], [1.43, 3.4, 40.44], [4.31, 1.43, 40.4], [3.57, 3.38, 38.61], [5.07, 3.42, 38.61], [4.31, 1.43, 36.82], [1.42, 3.4, 36.79], [0.67, 1.43, 35.05], [2.16, 1.43, 35.04], [1.44, 3.39, 33.11], [4.3, 1.45, 33.28], [3.52, 11.28, 31.58], [4.98, 11.29, 31.53], [4.1, 1.44, 29.74], [1.4, 7.32, 51.0], [0.66, 5.35, 49.35], [2.17, 5.35, 49.37], [1.42, 7.32, 47.57], [4.3, 5.36, 47.68], [3.56, 7.33, 45.82], [5.06, 7.33, 45.82], [4.31, 5.36, 44.05], [1.42, 7.33, 44.01], [0.68, 5.34, 42.22], [2.18, 5.39, 42.23], [1.43, 7.33, 40.44], [4.31, 5.37, 40.4], [3.57, 7.31, 38.61], [5.07, 7.36, 38.61], [4.31, 5.36, 36.82], [1.42, 7.33, 36.79], [0.7, 5.36, 35.04], [2.18, 5.37, 35.05], [1.45, 7.33, 33.11], [4.33, 5.37, 33.27], [3.6, 3.44, 31.52], [5.06, 3.38, 31.54], [4.62, 5.38, 29.75]], "relaxed_positions_A": [[5.14, 5.23, 6.6], [3.53, 2.28, 6.6], [2.92, 0.04, 7.39], [5.75, 2.99, 7.39], [0.64, 0.72, 8.05], [2.25, 3.67, 8.05], [3.53, 0.69, 10.41], [5.13, 3.64, 10.41], [0.0, 0.0, 11.12], [2.89, 2.95, 11.12], [2.24, 5.2, 11.84], [0.65, 2.25, 11.84], [5.13, 5.2, 14.27], [3.53, 2.25, 14.27], [2.89, 0.0, 14.99], [0.0, 2.95, 14.99], [0.65, 0.7, 15.71], [2.24, 3.65, 15.71], [3.53, 0.7, 18.14], [5.13, 3.65, 18.14], [0.0, 0.0, 18.86], [2.89, 2.95, 18.86], [2.24, 5.2, 19.58], [0.65, 2.25, 19.58], [5.13, 5.2, 22.01], [3.53, 2.25, 22.01], [2.89, 0.0, 22.74], [0.0, 2.95, 22.74], [0.64, 0.7, 23.46], [2.24, 3.65, 23.45], [3.53, 0.75, 25.88], [5.14, 3.69, 25.85], [0.01, 0.07, 26.56], [2.88, 3.01, 26.52], [2.22, 5.25, 27.26], [0.66, 2.31, 27.31], [5.14, 11.13, 6.6], [3.53, 8.18, 6.6], [2.92, 5.94, 7.39], [5.75, 8.89, 7.39], [0.64, 6.62, 8.05], [2.25, 9.57, 8.05], [3.53, 6.59, 10.41], [5.13, 9.54, 10.41], [0.0, 5.9, 11.12], [2.89, 8.85, 11.12], [2.24, 11.1, 11.84], [0.65, 8.15, 11.84], [5.13, 11.1, 14.27], [3.53, 8.15, 14.27], [2.89, 5.9, 14.99], [0.0, 8.85, 14.99], [0.65, 6.6, 15.71], [2.24, 9.55, 15.71], [3.53, 6.6, 18.14], [5.13, 9.55, 18.14], [0.0, 5.9, 18.86], [2.89, 8.85, 18.86], [2.24, 11.1, 19.58], [0.65, 8.15, 19.58], [5.13, 11.1, 22.01], [3.53, 8.15, 22.01], [2.89, 5.9, 22.74], [0.0, 8.85, 22.74], [0.64, 6.6, 23.45], [2.24, 9.55, 23.46], [3.53, 6.66, 25.83], [5.14, 9.61, 25.87], [0.01, 5.96, 26.47], [2.88, 8.91, 26.51], [2.23, 11.15, 27.32], [0.66, 8.18, 27.28], [1.4, 11.26, 51.0], [0.66, 9.29, 49.36], [2.17, 9.29, 49.37], [1.42, 11.26, 47.58], [4.3, 9.3, 47.68], [3.56, 11.26, 45.82], [5.06, 11.27, 45.83], [4.31, 9.3, 44.05], [1.42, 11.27, 44.02], [0.68, 9.28, 42.23], [2.18, 9.33, 42.23], [1.43, 11.27, 40.44], [4.31, 9.3, 40.41], [3.56, 11.24, 38.62], [5.07, 11.29, 38.62], [4.31, 9.3, 36.83], [1.42, 11.27, 36.79], [0.68, 9.3, 35.03], [2.16, 9.3, 35.02], [1.38, 11.27, 33.12], [4.31, 9.31, 33.29], [3.63, 7.31, 31.51], [5.08, 7.37, 31.55], [4.23, 9.32, 29.78], [1.4, 3.39, 51.0], [0.66, 1.42, 49.36], [2.17, 1.42, 49.37], [1.42, 3.39, 47.58], [4.3, 1.43, 47.68], [3.56, 3.4, 45.82], [5.06, 3.4, 45.83], [4.31, 1.43, 44.05], [1.42, 3.4, 44.02], [0.68, 1.41, 42.23], [2.18, 1.46, 42.23], [1.43, 3.4, 40.44], [4.31, 1.43, 40.41], [3.56, 3.38, 38.62], [5.07, 3.43, 38.62], [4.31, 1.43, 36.83], [1.42, 3.4, 36.79], [0.67, 1.44, 35.03], [2.16, 1.43, 35.02], [1.44, 3.4, 33.12], [4.3, 1.45, 33.29], [3.53, 11.27, 31.57], [4.98, 11.29, 31.52], [4.09, 1.44, 29.76], [1.4, 7.32, 51.0], [0.66, 5.35, 49.36], [2.17, 5.36, 49.37], [1.42, 7.32, 47.58], [4.3, 5.36, 47.68], [3.56, 7.33, 45.82], [5.06, 7.33, 45.83], [4.31, 5.36, 44.05], [1.42, 7.33, 44.02], [0.68, 5.34, 42.23], [2.18, 5.39, 42.23], [1.43, 7.33, 40.44], [4.31, 5.37, 40.41], [3.56, 7.31, 38.62], [5.07, 7.36, 38.62], [4.31, 5.36, 36.83], [1.42, 7.33, 36.79], [0.7, 5.37, 35.02], [2.18, 5.36, 35.03], [1.45, 7.33, 33.12], [4.33, 5.37, 33.29], [3.6, 3.44, 31.52], [5.05, 3.37, 31.54], [4.62, 5.37, 29.76]], "largest_force_eV_per_A": 0.039}, "notes_on_the_results": {"warnings": ["Alone, the slab of RbO has states deep in its gap, as a face that isn't fully reconstructed does. Its bare levels, the dipole and the work may therefore be far from a real surface's, and so may the line-up where the crystals hardly bond.", "The joined cell has next to no gap in r²SCAN, so the offsets depend on how the states there are filled.", "The comparison with measurements had no search of the whole zone, and took every spin–orbit shift from r²SCAN, so it doesn't test how the edges of PdSe₂ are found here."]}, "run_times": ["structure search with the learned potential PET-MAD and D3 (144 atoms): 211 s on 16 vCPUs (AMD EPYC).", "r²SCAN+rVV10 potentials and edges of a bulk crystal in our DFT code, 2 runs (4 to 12 atoms): 5 to 7 s each on 16 vCPUs (AMD EPYC).", "HSE06 band edges of a bulk crystal in our DFT code, 2 runs (4 to 12 atoms): 6 to 19 s each on 16 vCPUs (AMD EPYC).", "r²SCAN+rVV10 relaxation of a slab in our DFT code, 2 runs (72 to 144 atoms): 313 to 3,025 s each on 16 vCPUs (AMD EPYC).", "r²SCAN+rVV10 single point of a slab in our DFT code, 2 runs (72 to 144 atoms): 118 to 1,961 s each on 16 vCPUs (AMD EPYC).", "r²SCAN+rVV10 relaxation of a slab in our DFT code (72 atoms): 109 s on 16 vCPUs (AMD EPYC).", "r²SCAN+rVV10 single point of a slab in our DFT code (72 atoms): 93 s on 16 vCPUs (AMD EPYC).", "HSE06 band edges of PdSe₂, at listed points and over the zone, in our DFT code (12 atoms): 21 s on 16 vCPUs (AMD EPYC).", "HSE06 band edges of PdSe₂ over the zone, without and with spin–orbit coupling, each started from r²SCAN, in our DFT code (12 atoms): 339 s on 16 vCPUs (Intel Xeon).", "HSE06 band edges of RbO, at listed points and over the zone, in our DFT code (4 atoms): 9 s on 16 vCPUs (AMD EPYC)."]}